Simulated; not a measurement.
{"title": "Ordered monolayers of R–PO(OH)₂ (R = undec-10-enyl) on bare Pt(111)", "method": "Plane-wave PAW DFT in VASP 6.6.1, at 0 K with no vibrations. rev-vdW-DF2 relaxed the structures, and r²SCAN+rVV10, optB88-vdW and BEEF-vdW are single points on those. The three vdW-DFs use VASP's recommended PAW datasets at 500 eV, and r²SCAN+rVV10 harder ones at 600 eV. The single points have real-space projectors, a dipole correction and on a metal a finer mesh of k-points than the relaxations. Smearing is Gaussian, of 0.15 eV on a metal and otherwise 0.03, and energies are extrapolated to none. At each density, rigid molecules with extended chains were packed from random starts, the learned potential PET-MAD-S with D3 relaxed and varied the best of those, and DFT relaxed the lowest few. The free molecule is the lowest of up to four conformers, with its chain extended. A second search on the potential began from the lowest arrangements of the heads and their protons that it had found with ethyl tails.", "known_errors": "This kind of calculation missed our marks against measured monolayers, each of which was compared at its measured density, or else at the one with the lowest energy per molecule. For 33 layers the change of work function was off by 0.5 to 0.6 eV (69 to 87%, by the functional), mostly too negative, which is about as poor as guessing one value. Only 8 of those were measured from a clean face, and there rev-vdW-DF2 was off by 0.4 eV (56%). The tilts of 22 were off by 23° (109%), mostly too large. The thicknesses of 13 were off by 18%, and the densities of 18 by 19%, both mostly too small. The energies are unchecked. A second, harder search of 55 random layers found a packing over 0.1 eV lower for 3 of them, by up to 0.3 eV (16%). It moved their changes of work function, which depend strongly on the packing, by about 0.14 eV (12%) on average, and by up to 1.6 eV. Finer k-points moved 16 layers' energies by at most 0.02 eV (0.3% on average). The layer is a perfect crystal with at most three molecules in its cell, on a flat face. So small a cell can space the heads unevenly, which overstates a layer's crowding. A real layer has disordered chains, domains and pinholes, and may rebuild the face, as thiolates do on Cu, Ag and Au by binding adatoms. The search started from the stated form of the head, with acidic protons free to move, so another form may be lower. No barrier to forming the layer, or to its falling apart, was calculated. The energies leave out the entropy that a gas loses on binding, and any solvent, so they don't by themselves say which density forms. ", "face": {"name": "bare Pt(111)", "made": "The slab was cut from the bulk crystal, with 4 atomic layers. The lowest 2 are held at the bulk's places. It keeps the lattice constants of r²SCAN+rVV10, and was relaxed again in each layer's own cell."}, "molecule": {"formula": "C₁₁H₂₃O₃P", "smiles": "OP(=O)(O)CCCCCCCCCC=C", "R": "undec-10-enyl"}, "equation": "R–PO(OH)₂ → RPO₃H* + ½ H₂", "notation": "* marks what is on the face, and a negative energy is downhill from the clean face and the gas. A tilt is from the face's normal, and the thickness runs from the clean face's highest atom to each molecule's highest, both other than H, and is averaged over the cell's molecules. The change of work function is that of the vacuum level over the face, against that under the slab.", "layers": [{"molecules_per_nm²": 5.0, "area_per_molecule_Å²": 20.0, "molecules_in_the_cell": 1, "k_points": "10×10", "energy_of_the_equation_per_molecule_eV": {"rev-vdW-DF2": -1.59, "r²SCAN+rVV10": -1.87, "optB88-vdW": -2.1, "BEEF-vdW": -0.8}, "energy_per_area_in_rev-vdW-DF2_eV_per_nm²": -8.0, "change_of_work_function_eV": {"rev-vdW-DF2": -1.93, "r²SCAN+rVV10": -1.86, "optB88-vdW": -1.88, "BEEF-vdW": -1.72}, "work_function_of_the_clean_slab_eV": {"rev-vdW-DF2": 5.98, "r²SCAN+rVV10": 5.84, "optB88-vdW": 5.99, "BEEF-vdW": 5.92}, "tilt_of_each_tail_degrees": [31], "thickness_Å": 15.2, "gauche_bonds_within_the_cell's_tails": 0, "each_molecule's_bonds_to_the_face_Å": ["O–Pt 2.14, O–Pt 2.21"], "packings_relaxed_with_the_potential": 220, "DFT's_other_packings_above_it_eV_per_molecule": [0.01, 0.03], "notes_on_the_results": {"doubts": ["One of the face's Pt has moved by 0.8 Å under the layer, and the values include that change of the face."]}}, {"molecules_per_nm²": 4.28, "area_per_molecule_Å²": 23.4, "molecules_in_the_cell": 2, "k_points": "4×9", "energy_of_the_equation_per_molecule_eV": {"rev-vdW-DF2": -1.59, "r²SCAN+rVV10": -1.83, "optB88-vdW": -2.04, "BEEF-vdW": -0.86}, "energy_per_area_in_rev-vdW-DF2_eV_per_nm²": -6.8, "change_of_work_function_eV": {"rev-vdW-DF2": -1.9, "r²SCAN+rVV10": -1.83, "optB88-vdW": -1.85, "BEEF-vdW": -1.7}, "work_function_of_the_clean_slab_eV": {"rev-vdW-DF2": 5.99, "r²SCAN+rVV10": 5.84, "optB88-vdW": 6.0, "BEEF-vdW": 5.92}, "tilt_of_each_tail_degrees": [42, 44], "thickness_Å": 13.5, "gauche_bonds_within_the_cell's_tails": 0, "each_molecule's_bonds_to_the_face_Å": ["O–Pt 2.19, O–Pt 2.27", "O–Pt 2.14, O–Pt 2.15"], "packings_relaxed_with_the_potential": 236, "DFT's_other_packings_above_it_eV_per_molecule": [0.03, 0.05, 0.23]}, {"molecules_per_nm²": 3.75, "area_per_molecule_Å²": 26.7, "molecules_in_the_cell": 1, "k_points": "8×9", "energy_of_the_equation_per_molecule_eV": {"rev-vdW-DF2": -1.62, "r²SCAN+rVV10": -1.85, "optB88-vdW": -2.09, "BEEF-vdW": -0.93}, "energy_per_area_in_rev-vdW-DF2_eV_per_nm²": -6.1, "change_of_work_function_eV": {"rev-vdW-DF2": -1.62, "r²SCAN+rVV10": -1.57, "optB88-vdW": -1.58, "BEEF-vdW": -1.43}, "work_function_of_the_clean_slab_eV": {"rev-vdW-DF2": 5.99, "r²SCAN+rVV10": 5.84, "optB88-vdW": 6.0, "BEEF-vdW": 5.92}, "tilt_of_each_tail_degrees": [51], "thickness_Å": 12.2, "gauche_bonds_within_the_cell's_tails": 0, "each_molecule's_bonds_to_the_face_Å": ["O–Pt 2.14, O–Pt 2.20"], "packings_relaxed_with_the_potential": 239, "DFT's_other_packings_above_it_eV_per_molecule": [0.03, 0.08]}], "between_the_densities": {"molecules_per_nm²_with_the_lowest_energy_per_molecule": {"rev-vdW-DF2": 3.75, "r²SCAN+rVV10": 5.0, "optB88-vdW": 5.0, "BEEF-vdW": 3.75}, "one_density_is_within_0.05_eV_of_the_lowest_in_every_method": true, "energy_of_each_added_molecule_eV": {"from 3.75 to 4.28 per nm²": {"rev-vdW-DF2": -1.4, "r²SCAN+rVV10": -1.7, "optB88-vdW": -1.7, "BEEF-vdW": -0.4}, "from 4.28 to 5.00 per nm²": {"rev-vdW-DF2": -1.6, "r²SCAN+rVV10": -2.1, "optB88-vdW": -2.4, "BEEF-vdW": -0.4}}, "note": "An added molecule's energy is a small difference between two layers, which magnifies their errors several times."}, "structure_of_one_layer": {"molecules_per_nm²": 5.0, "cell_Å": [[-4.163, 2.404, 0.0], [0.0, -4.807, 0.0], [0.0, 0.0, 42.0]], "atoms_Å": ["Pt -1.39 -0.80 1.00 held", "Pt 0.00 -1.60 3.27 held", "Pt -2.78 0.28 5.57", "Pt -1.36 0.00 7.91", "Pt -2.78 1.60 1.00 held", "Pt -1.39 0.80 3.27 held", "Pt -4.19 2.68 5.57", "Pt -2.78 -2.40 7.84", "Pt 0.00 -3.21 1.00 held", "Pt -2.78 -1.60 3.27 held", "Pt -1.36 -2.13 5.56", "Pt -4.17 0.01 7.93", "O -4.08 0.03 10.13", "P -2.72 0.44 10.71", "O -1.49 -0.18 10.04", "O -2.56 2.04 10.69", "C -2.70 -0.04 12.45", "C -1.40 0.37 13.17", "C -1.31 -0.22 14.58", "C -0.04 0.17 15.32", "C 0.06 -0.44 16.72", "C 1.32 -0.05 17.48", "C 1.39 -0.65 18.88", "C 2.62 -0.22 19.67", "C 2.64 -0.79 21.10", "C 3.80 -0.31 21.91", "C 3.70 0.44 23.02", "H -1.60 2.31 10.53", "H -2.83 -1.13 12.46", "H -3.58 0.41 12.94", "H -0.54 0.04 12.56", "H -1.34 1.47 13.22", "H -2.19 0.10 15.17", "H -1.37 -1.33 14.52", "H 0.84 -0.13 14.72", "H 0.01 1.27 15.40", "H -0.83 -0.15 17.31", "H 0.01 -1.55 16.64", "H 1.37 1.05 17.55", "H 2.21 -0.35 16.89", "H 0.48 -0.37 19.44", "H 1.37 -1.76 18.81", "H 2.64 0.89 19.73", "H 3.54 -0.51 19.14", "H 2.68 -1.90 21.03", "H 1.69 -0.54 21.61", "H 4.80 -0.58 21.54", "H 2.72 0.73 23.41", "H 4.58 0.78 23.57"]}, "run_times": ["rev-vdW-DF2 relaxation of a molecule in VASP, with the learned potential PET-MAD-S choosing the steps, 3 runs (38 atoms): 414 to 546 s each on 32 vCPUs (AMD EPYC, Intel Xeon).", "single points of a molecule in VASP, in rev-vdW-DF2, optB88-vdW, BEEF-vdW (38 atoms): 464 s on 32 vCPUs (AMD EPYC).", "single points of a molecule in VASP, in r²SCAN+rVV10 (38 atoms): 563 s on 32 vCPUs (AMD EPYC).", "rev-vdW-DF2 relaxation of a molecule in VASP, with the learned potential PET-MAD-S choosing the steps (2 atoms): 160 s on 8 vCPUs (AMD EPYC).", "single points of a molecule in VASP, in rev-vdW-DF2, optB88-vdW, BEEF-vdW (2 atoms): 206 s on 8 vCPUs (AMD EPYC).", "single points of a molecule in VASP, in r²SCAN+rVV10 (2 atoms): 183 s on 8 vCPUs (AMD EPYC).", "search over packings with the learned potential PET-MAD-S and D3, 12 runs (24 to 53 atoms): 118 to 401 s each on 16 vCPUs (AMD EPYC, Intel Xeon).", "rev-vdW-DF2 relaxation in VASP, with the learned potential PET-MAD-S choosing the steps, 10 runs (12 to 49 atoms): 723 to 2,464 s each on 16 vCPUs (AMD EPYC, Intel Xeon).", "single points in VASP, in rev-vdW-DF2, optB88-vdW, BEEF-vdW, 4 runs (12 to 49 atoms): 1,548 to 2,132 s each on 16 vCPUs (AMD EPYC).", "single points in VASP, in r²SCAN+rVV10, 6 runs (12 to 102 atoms): 1,917 to 6,415 s each on 32 vCPUs (AMD EPYC, Intel Xeon).", "single points in VASP, in rev-vdW-DF2, with spin (49 atoms): 1,089 s on 16 vCPUs (Intel Xeon).", "search over packings with the learned potential PET-MAD-S and D3, 6 runs (52 to 102 atoms): 319 to 954 s each on 32 vCPUs (AMD EPYC, Intel Xeon).", "rev-vdW-DF2 relaxation in VASP, with the learned potential PET-MAD-S choosing the steps, 8 runs (53 to 102 atoms): 762 to 17,028 s each on 32 vCPUs (AMD EPYC, Intel Xeon).", "single points in VASP, in rev-vdW-DF2, optB88-vdW, BEEF-vdW, 2 runs (53 to 102 atoms): 1,483 to 8,434 s each on 32 vCPUs (AMD EPYC).", "single points in VASP, in rev-vdW-DF2, with spin, 2 runs (53 to 102 atoms): 591 to 1,742 s each on 32 vCPUs (AMD EPYC, Intel Xeon)."]}